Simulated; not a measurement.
{"material": "P4/mmm PdHg(101) on Pnnm PtO₂(110)", "family": "metals on semiconductors and insulators", "design": {"substrate": "PtO2", "film": "PdHg", "fit": 1}, "method": "One abrupt interface between two stoichiometric slabs in vacuum, at 0 K, with the film strained to the substrate. Indices are on the axes of each space group's standard setting. Each crystal was relaxed beforehand in r²SCAN+rVV10 in VASP. The learned potential PET-MAD ranked its faces and endings, and with D3 chose the arrangement, and but for magnetic metals and some other magnets set the film's thinning and inner displacements and each slab's far face, which DFT holds as they are. r²SCAN+rVV10 in our DFT code (PAW, 480 eV, dipole correction) relaxed up to 6 Å on each side of the interface, and the same atoms of each slab alone, for up to three pairs of endings. The values are those of the pair with the highest work of separation less the cost of its two cuts, which is the potential's less what the bare slabs gain in DFT. Band edges are those of the unstrained bulk crystals in HSE06, plus any spin–orbit shift from r²SCAN in VASP, lined up by the atoms' potentials in each slab's middle, and followed to the interface along any field there.", "check_against_measurements": {"summary": "The barriers were compared with published measurements on 249 pairs, whatever face was measured and with a pair's two barriers related by its measured gap, and were 0.45 eV off for electrons and 0.53 for holes (root mean square), with the largest misses on wide gaps. Their differences between two substrates under one metal beat predicting none, though for electrons only narrowly without the gaps of over 5 eV, but those between two metals on one substrate didn't: they were 0.44 eV off against 0.38, though 70% of those measured at 0.2 eV or more had the right sign. The works were compared with those of 62 pairs, mostly from liquid drops on ceramics or glass and then raised by 28% (the median by which the solid metals' calculated surface energies exceed their liquids' measured surface tensions), and were 0.76 J/m² too high on average, most of all on nitrides, SiC and diamond, and their differences were worse than predicting none (1.04 against 0.54 J/m²). The dipole is unchecked. Where two metals' barriers were calculated to differ by 0.65 eV or more, the measured difference was typically a third of that, so a ranking of metals is the calculation's, and may not hold in real contacts. The 25 electron barriers that were calculated at 0.6 eV or less, with 1.5 eV or more for holes, were 0.5 eV too low on average. About a fifth of the library was added after this comparison: most of its magnets, ordered alloys and semimetals, every crystal of over 24 atoms, and those with Pr, Nd or a noble gas. Eleven electron barriers with those metals, seven of them Cr's, were then 0.77 eV off, or 0.43 without Cr on BN, which was 2.2 eV too low. Three more were stopped unfinished.", "properties": {"electron barrier": {"bar": "missed, with an error in a change of substrate of 0.63 eV, against a bar of 0.40 and 1.31 for predicting no change", "least_change_taken_as_resolved": "0.65 eV"}, "hole barrier": {"bar": "missed, with an error in a change of substrate of 0.80 eV, against a bar of 0.40 and 1.71 for predicting no change", "least_change_taken_as_resolved": "0.8 eV"}}, "failed": {"a barrier's change between two metals on one substrate": "an error of 0.44 eV, against a bar of 0.40 and 0.38 for predicting no change", "work of separation": "an error in a change of 1.04 J/m², against a bar of 0.45 and 0.54 for predicting no change"}}, "known_limit": "Against measurements of liquid metals on crystals with a gap, this method's works of separation did worse than predicting no change. They are those of ideal, clean faces, and can be many times the measured ones, above all on diamond, SiC and nitrides.", "warnings": ["Nothing tests how far the two crystals would react in time, or whether this interface could be grown. Other faces, endings or oxygen contents can give very different values."], "caution": "Some of these results are doubtful; see the notes after them.", "substrate": {"formula": "PtO2", "space_group": "Pnnm", "lattice_lengths_A": [4.501, 4.525, 3.154], "face": "(110)", "cells_in_the_ending": 1, "outer_planes_before_relaxing": "O, O at 0.9 Å, Pt₂ at 1.2 Å, O at 1.5 Å", "on_the_relaxed_bare_face": "each element's outermost atom lies at a depth of 0.0 Å for O and 1.2 Å for Pt", "hse06_gap_eV": 2.11, "r2scan_rvv10_gap_without_spin_orbit_coupling_eV": 0.87, "spin_orbit_coupling_included": true, "bare_ionisation_energy_eV": 8.44, "bare_electron_affinity_eV": 6.32}, "film": {"formula": "PdHg", "space_group": "P4/mmm", "lattice_lengths_A": [3.03, 3.03, 3.791], "face": "(101)", "cells_in_the_ending": 1, "outer_planes_before_relaxing": "PdHg, PdHg at 2.4 Å", "on_the_relaxed_bare_face": "each element's outermost atom lies at a depth of 0.0 Å for Hg and 0.3 Å for Pd", "note": "The lattice lengths are the unstrained crystal's, and the bare levels the strained film's.", "bare_work_function_eV": 4.72}, "fit": "4 cells of PdHg(101) on 3 of PtO₂(110), with [010] along [001], in 60.4 Å² and 166 atoms; the film is strained by +4.1% and −1.4% in the plane and −1.5% along its normal", "values": {"electron_barrier_eV": 0.98, "hole_barrier_eV": 1.14, "work_of_separation_J_per_m2": 1.9, "shortest_distance_across_A": 2.07, "interface_dipole_eV": -2.58}, "standard_errors": {}, "definitions": {"electron_barrier_eV": "The substrate's conduction edge less the Fermi level.", "hole_barrier_eV": "The Fermi level less the substrate's valence edge.", "work_of_separation_J_per_m2": "The energy to part the interface into two relaxed slabs, with the film still strained.", "shortest_distance_across_A": "The shortest distance between an atom of the substrate and one of the film.", "interface_dipole_eV": "How far joining raises the film's levels against the substrate's, from where a common vacuum level puts them."}, "search": ["the learned potential PET-MAD, with D3's dispersion, relaxed 32 placings, and has a work of separation of 1.85 J/m² for this one", "PtO₂ ends, before relaxing and in one cell of its face, in O, O at 0.9 Å, Pt₂ at 1.2 Å, O at 1.5 Å", "PdHg ends, before relaxing and in one cell of its face, in PdHg, PdHg at 2.4 Å", "PdHg's (101) is (111) on the fcc-like axes that are often used for it"], "other_endings": [], "bonding": "shortest distance across 2.07 Å (Pd–O, the film's atom first); contacts within 1.17 times their covalent radii and 0.7 Å of both atoms' shortest: Pd–O 5.0 per nm² at 2.07–2.29 Å, Pd–Pt 3.3 per nm² at 2.71–2.72 Å, Hg–Pt 1.7 per nm² at 2.91 Å", "structure": {"cell_A": [[3.154, 0.0, 0.0], [0.0, 19.148, 0.0], [0.0, 0.0, 46.08]], "symbols": "O O Pt Pt O O O O Pt Pt O O O O Pt Pt O O O O Pt Pt O O O O Pt Pt O O O O Pt Pt O O O O Pt Pt O O O O Pt Pt O O O O Pt Pt O O O O Pt Pt O O O O Pt Pt O O O O Pt Pt O O O O Pt Pt O O O O Pt Pt O O O O Pt Pt O O O O Pt Pt O O O O Pt Pt O O O O Pt Pt O O O O Pt Pt O O O O Pt Pt O O O O Pt Pt O O Pd Hg Pd Hg Pd Hg Pd Hg Pd Hg Pd Hg Pd Hg Pd Hg Pd Hg Pd Hg Pd Hg Pd Hg Pd Hg Pd Hg Pd Hg Pd Hg Pd Hg Pd Hg Pd Hg Pd Hg", "substrate_atoms": 126, "positions_from_the_learned_potential_A": [[3.15, 3.17, 6.66], [1.58, 5.24, 7.58], [3.15, 6.45, 7.86], [1.57, 3.27, 7.86], [1.57, 1.29, 7.87], [3.15, 3.43, 9.12], [0.0, 6.04, 9.86], [1.58, 1.91, 10.75], [3.15, 3.13, 11.07], [1.58, 6.32, 11.07], [1.58, 4.34, 11.38], [0.0, 0.24, 12.28], [0.0, 2.8, 13.05], [1.58, 5.1, 13.95], [0.0, 6.32, 14.26], [1.58, 3.12, 14.26], [1.58, 1.15, 14.58], [0.0, 3.45, 15.48], [0.0, 6.01, 16.24], [1.58, 1.93, 17.14], [0.0, 3.14, 17.46], [1.58, 6.33, 17.46], [1.58, 4.35, 17.77], [0.0, 0.28, 18.67], [0.0, 2.83, 19.44], [1.58, 5.14, 20.33], [0.0, 6.35, 20.65], [1.58, 3.16, 20.65], [1.58, 1.18, 20.97], [0.0, 3.48, 21.86], [0.0, 6.04, 22.63], [1.57, 1.91, 23.57], [3.15, 3.13, 23.83], [1.58, 6.34, 23.84], [1.57, 4.36, 24.11], [3.15, 0.08, 25.1], [3.13, 2.75, 25.78], [1.55, 5.05, 26.67], [3.12, 19.04, 27.28], [1.55, 3.1, 26.98], [1.54, 1.15, 27.5], [3.13, 3.39, 28.25], [3.15, 9.55, 6.66], [1.58, 11.62, 7.58], [3.15, 12.83, 7.86], [1.57, 9.65, 7.86], [1.57, 7.67, 7.87], [3.15, 9.81, 9.12], [0.0, 12.42, 9.86], [1.58, 8.29, 10.75], [3.15, 9.51, 11.07], [1.58, 12.7, 11.07], [1.58, 10.72, 11.38], [0.0, 6.62, 12.28], [0.0, 9.18, 13.05], [1.58, 11.49, 13.95], [0.0, 12.7, 14.26], [1.58, 9.51, 14.26], [1.58, 7.53, 14.58], [0.0, 9.83, 15.48], [0.0, 12.39, 16.24], [1.58, 8.31, 17.14], [0.0, 9.52, 17.46], [1.58, 12.72, 17.46], [1.58, 10.74, 17.77], [0.0, 6.66, 18.67], [0.0, 9.22, 19.44], [1.58, 11.52, 20.33], [0.0, 12.73, 20.65], [1.58, 9.54, 20.65], [1.58, 7.56, 20.97], [0.0, 9.87, 21.86], [0.0, 12.42, 22.63], [1.58, 8.32, 23.53], [0.0, 9.53, 23.83], [1.58, 12.73, 23.83], [1.58, 10.75, 24.14], [3.15, 6.63, 25.04], [0.01, 9.17, 25.78], [1.65, 11.37, 26.82], [3.13, 6.2, 27.1], [1.59, 9.41, 27.0], [1.56, 7.43, 27.46], [0.0, 9.52, 28.24], [3.15, 15.93, 6.66], [1.58, 18.0, 7.58], [3.15, 0.07, 7.86], [1.57, 16.03, 7.86], [1.57, 14.05, 7.87], [3.15, 16.19, 9.12], [0.0, 18.8, 9.86], [1.58, 14.67, 10.75], [3.15, 15.89, 11.07], [1.58, 19.09, 11.07], [1.58, 17.11, 11.38], [0.0, 13.01, 12.28], [0.0, 15.56, 13.05], [1.58, 17.87, 13.95], [0.0, 19.08, 14.26], [1.58, 15.89, 14.26], [1.58, 13.91, 14.58], [0.0, 16.22, 15.48], [0.0, 18.77, 16.24], [1.58, 14.69, 17.14], [0.0, 15.91, 17.46], [1.58, 19.1, 17.46], [1.58, 17.12, 17.77], [0.0, 13.04, 18.67], [0.0, 15.6, 19.44], [1.58, 17.9, 20.33], [0.0, 19.11, 20.65], [1.58, 15.92, 20.65], [1.58, 13.94, 20.97], [0.0, 16.25, 21.86], [0.0, 18.81, 22.63], [1.58, 14.71, 23.54], [0.0, 15.92, 23.84], [1.58, 19.08, 23.87], [1.58, 17.12, 24.19], [0.0, 12.98, 25.03], [0.01, 15.62, 25.81], [1.55, 17.78, 27.3], [0.09, 12.58, 27.12], [1.59, 15.77, 27.04], [1.65, 13.81, 27.36], [0.01, 15.78, 28.32], [2.89, 11.02, 39.15], [1.31, 13.39, 39.42], [2.89, 13.11, 36.94], [1.31, 10.68, 36.92], [2.89, 10.31, 34.63], [1.32, 12.7, 34.63], [2.84, 12.35, 32.19], [1.31, 9.99, 32.43], [2.88, 9.86, 30.27], [1.18, 12.2, 29.75], [2.89, 15.81, 39.15], [1.31, 18.18, 39.42], [2.89, 17.89, 36.94], [1.31, 15.47, 36.92], [2.89, 15.09, 34.63], [1.32, 17.49, 34.63], [2.89, 17.12, 32.36], [1.3, 14.73, 32.35], [2.86, 14.53, 30.13], [1.34, 17.04, 30.05], [2.89, 1.45, 39.15], [1.31, 3.82, 39.42], [2.89, 3.53, 36.94], [1.31, 1.11, 36.92], [2.89, 0.73, 34.63], [1.32, 3.13, 34.63], [2.9, 2.8, 32.37], [1.33, 0.38, 32.33], [2.94, 0.12, 29.97], [1.34, 2.45, 30.11], [2.89, 6.24, 39.15], [1.31, 8.6, 39.42], [2.89, 8.32, 36.94], [1.31, 5.9, 36.92], [2.89, 5.52, 34.63], [1.32, 7.91, 34.63], [2.91, 7.51, 32.33], [1.33, 5.17, 32.15], [3.01, 5.2, 29.58], [1.36, 7.48, 29.99]], "relaxed_positions_A": [[3.15, 3.17, 6.66], [1.58, 5.24, 7.58], [3.15, 6.45, 7.86], [1.57, 3.27, 7.86], [1.57, 1.29, 7.87], [3.15, 3.43, 9.12], [0.0, 6.04, 9.86], [1.58, 1.91, 10.75], [3.15, 3.13, 11.07], [1.58, 6.32, 11.07], [1.58, 4.34, 11.38], [0.0, 0.24, 12.28], [0.0, 2.8, 13.05], [1.58, 5.1, 13.95], [0.0, 6.32, 14.26], [1.58, 3.12, 14.26], [1.58, 1.15, 14.58], [0.0, 3.45, 15.48], [0.0, 6.01, 16.24], [1.58, 1.93, 17.14], [0.0, 3.14, 17.46], [1.58, 6.33, 17.46], [1.58, 4.35, 17.77], [0.0, 0.28, 18.67], [0.0, 2.83, 19.44], [1.58, 5.14, 20.33], [0.0, 6.35, 20.65], [1.58, 3.16, 20.65], [1.58, 1.18, 20.97], [0.0, 3.48, 21.86], [0.0, 6.04, 22.63], [1.57, 1.93, 23.53], [3.15, 3.15, 23.83], [1.58, 6.35, 23.83], [1.57, 4.36, 24.14], [3.15, 0.2, 25.06], [3.14, 2.8, 25.8], [1.55, 5.13, 26.68], [3.12, 19.1, 27.22], [1.56, 3.17, 26.99], [1.55, 1.2, 27.5], [3.13, 3.45, 28.26], [3.15, 9.55, 6.66], [1.58, 11.62, 7.58], [3.15, 12.83, 7.86], [1.57, 9.65, 7.86], [1.57, 7.67, 7.87], [3.15, 9.81, 9.12], [0.0, 12.42, 9.86], [1.58, 8.29, 10.75], [3.15, 9.51, 11.07], [1.58, 12.7, 11.07], [1.58, 10.72, 11.38], [0.0, 6.62, 12.28], [0.0, 9.18, 13.05], [1.58, 11.49, 13.95], [0.0, 12.7, 14.26], [1.58, 9.51, 14.26], [1.58, 7.53, 14.58], [0.0, 9.83, 15.48], [0.0, 12.39, 16.24], [1.58, 8.31, 17.14], [0.0, 9.52, 17.46], [1.58, 12.72, 17.46], [1.58, 10.74, 17.77], [0.0, 6.66, 18.67], [0.0, 9.22, 19.44], [1.58, 11.52, 20.33], [0.0, 12.73, 20.65], [1.58, 9.54, 20.65], [1.58, 7.56, 20.97], [0.0, 9.87, 21.86], [0.0, 12.42, 22.63], [1.58, 8.33, 23.52], [-0.0, 9.54, 23.82], [1.58, 12.73, 23.83], [1.58, 10.75, 24.13], [3.15, 6.66, 25.03], [0.0, 9.2, 25.78], [1.64, 11.49, 26.71], [3.13, 6.29, 27.12], [1.59, 9.53, 26.98], [1.56, 7.54, 27.46], [-0.0, 9.76, 28.19], [3.15, 15.93, 6.66], [1.58, 18.0, 7.58], [3.15, 0.07, 7.86], [1.57, 16.03, 7.86], [1.57, 14.05, 7.87], [3.15, 16.19, 9.12], [0.0, 18.8, 9.86], [1.58, 14.67, 10.75], [3.15, 15.89, 11.07], [1.58, 19.09, 11.07], [1.58, 17.11, 11.38], [0.0, 13.01, 12.28], [0.0, 15.56, 13.05], [1.58, 17.87, 13.95], [0.0, 19.08, 14.26], [1.58, 15.89, 14.26], [1.58, 13.91, 14.58], [0.0, 16.22, 15.48], [0.0, 18.77, 16.24], [1.58, 14.69, 17.14], [0.0, 15.91, 17.46], [1.58, 19.1, 17.46], [1.58, 17.12, 17.77], [0.0, 13.04, 18.67], [0.0, 15.6, 19.44], [1.58, 17.9, 20.33], [0.0, 19.11, 20.65], [1.58, 15.92, 20.65], [1.58, 13.94, 20.97], [0.0, 16.25, 21.86], [0.0, 18.81, 22.63], [1.58, 14.71, 23.53], [0.01, 15.93, 23.84], [1.58, 19.1, 23.85], [1.58, 17.13, 24.18], [0.01, 13.01, 25.02], [0.01, 15.62, 25.82], [1.55, 17.88, 26.92], [0.07, 12.68, 27.13], [1.59, 15.87, 27.03], [1.64, 13.91, 27.44], [0.01, 15.93, 28.31], [2.89, 11.0, 39.11], [1.31, 13.37, 39.37], [2.89, 13.08, 36.9], [1.31, 10.66, 36.88], [2.89, 10.29, 34.59], [1.32, 12.68, 34.59], [2.85, 12.35, 32.18], [1.32, 9.98, 32.39], [2.89, 9.76, 30.24], [1.21, 12.13, 29.75], [2.89, 15.79, 39.11], [1.31, 18.15, 39.37], [2.89, 17.87, 36.9], [1.31, 15.45, 36.88], [2.89, 15.07, 34.59], [1.32, 17.47, 34.59], [2.89, 17.09, 32.33], [1.31, 14.72, 32.27], [2.88, 14.44, 30.02], [1.35, 17.0, 30.03], [2.89, 1.43, 39.11], [1.31, 3.79, 39.37], [2.89, 3.51, 36.9], [1.31, 1.09, 36.88], [2.89, 0.71, 34.59], [1.32, 3.1, 34.59], [2.89, 2.76, 32.3], [1.33, 0.36, 32.28], [2.94, 0.08, 29.93], [1.33, 2.42, 30.04], [2.89, 6.21, 39.11], [1.31, 8.58, 39.37], [2.89, 8.3, 36.9], [1.31, 5.87, 36.88], [2.89, 5.5, 34.59], [1.32, 7.89, 34.59], [2.91, 7.46, 32.29], [1.34, 5.11, 32.09], [2.98, 5.24, 29.61], [1.35, 7.48, 29.93]], "largest_force_eV_per_A": 0.033}, "notes_on_the_results": {"warnings": ["The slab of PtO₂ carries a field, by which its levels are put 0.14 eV higher at the interface than in its middle. The values are less sure for that.", "Alone, the slab of PtO₂ has states deep in its gap, as a face that isn't fully reconstructed does. Its bare levels, the dipole and the work may therefore be far from a real surface's, and so may the line-up where the crystals hardly bond."]}, "run_times": ["structure search with the learned potential PET-MAD and D3 (166 atoms): 472 s on 16 vCPUs (AMD EPYC).", "r²SCAN+rVV10 potentials and edges of a bulk crystal in our DFT code (6 atoms): 5 s on 16 vCPUs (AMD EPYC).", "HSE06 band edges of a bulk crystal in our DFT code (6 atoms): 6 s on 16 vCPUs (AMD EPYC).", "r²SCAN+rVV10 relaxation of a slab in our DFT code, 3 runs (40 to 166 atoms): 123 to 1,821 s each on 16 vCPUs (Intel Xeon).", "r²SCAN+rVV10 single point of a slab in our DFT code, 3 runs (40 to 166 atoms): 99 to 564 s each on 16 vCPUs (Intel Xeon)."]}